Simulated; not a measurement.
{"material": "P6₃/mmc AuSn(10-10) on P6₃/mmc InGaO₃(0001)", "family": "metals on semiconductors and insulators", "design": {"substrate": "InGaO3", "film": "AuSn", "fit": 1}, "method": "One abrupt interface between two stoichiometric slabs in vacuum, at 0 K, with the film strained to the substrate. Indices are on the axes of each space group's standard setting. Each crystal was relaxed beforehand in r²SCAN+rVV10 in VASP. The learned potential PET-MAD ranked its faces and endings, and with D3 chose the arrangement, and but for magnetic metals and some other magnets set the film's thinning and inner displacements and each slab's far face, which DFT holds as they are. r²SCAN+rVV10 in our DFT code (PAW, 480 eV, dipole correction) relaxed up to 6 Å on each side of the interface, and the same atoms of each slab alone, for up to three pairs of endings. The values are those of the pair with the highest work of separation less the cost of its two cuts, which is the potential's less what the bare slabs gain in DFT. Band edges are those of the unstrained bulk crystals in HSE06, plus any spin–orbit shift from r²SCAN in VASP, lined up by the atoms' potentials in each slab's middle, and followed to the interface along any field there.", "check_against_measurements": {"summary": "The barriers were compared with published measurements on 249 pairs, whatever face was measured and with a pair's two barriers related by its measured gap, and were 0.45 eV off for electrons and 0.53 for holes (root mean square), with the largest misses on wide gaps. Their differences between two substrates under one metal beat predicting none, though for electrons only narrowly without the gaps of over 5 eV, but those between two metals on one substrate didn't: they were 0.44 eV off against 0.38, though 70% of those measured at 0.2 eV or more had the right sign. The works were compared with those of 62 pairs, mostly from liquid drops on ceramics or glass and then raised by 28% (the median by which the solid metals' calculated surface energies exceed their liquids' measured surface tensions), and were 0.76 J/m² too high on average, most of all on nitrides, SiC and diamond, and their differences were worse than predicting none (1.04 against 0.54 J/m²). The dipole is unchecked. Where two metals' barriers were calculated to differ by 0.65 eV or more, the measured difference was typically a third of that, so a ranking of metals is the calculation's, and may not hold in real contacts. The 25 electron barriers that were calculated at 0.6 eV or less, with 1.5 eV or more for holes, were 0.5 eV too low on average. About a fifth of the library was added after this comparison: most of its magnets, ordered alloys and semimetals, every crystal of over 24 atoms, and those with Pr, Nd or a noble gas. Eleven electron barriers with those metals, seven of them Cr's, were then 0.77 eV off, or 0.43 without Cr on BN, which was 2.2 eV too low. Three more were stopped unfinished.", "properties": {"electron barrier": {"bar": "missed, with an error in a change of substrate of 0.63 eV, against a bar of 0.40 and 1.31 for predicting no change", "least_change_taken_as_resolved": "0.65 eV"}, "hole barrier": {"bar": "missed, with an error in a change of substrate of 0.80 eV, against a bar of 0.40 and 1.71 for predicting no change", "least_change_taken_as_resolved": "0.8 eV"}}, "failed": {"a barrier's change between two metals on one substrate": "an error of 0.44 eV, against a bar of 0.40 and 0.38 for predicting no change", "work of separation": "an error in a change of 1.04 J/m², against a bar of 0.45 and 0.54 for predicting no change"}}, "known_limit": "Against measurements of liquid metals on crystals with a gap, this method's works of separation did worse than predicting no change. They are those of ideal, clean faces, and can be many times the measured ones, above all on diamond, SiC and nitrides.", "warnings": ["Nothing tests how far the two crystals would react in time, or whether this interface could be grown. Other faces, endings or oxygen contents can give very different values."], "caution": "Some of these results are doubtful; see the notes after them.", "substrate": {"formula": "InGaO3", "space_group": "P6_3/mmc", "lattice_lengths_A": [3.322, 3.322, 12.027], "face": "(0001)", "cells_in_the_ending": 2, "outer_planes_before_relaxing": "GaO, O₂ at 2.0 Å", "on_the_relaxed_bare_face": "each element's outermost atom lies at a depth of 0.0 Å for O, 0.7 Å for Ga and 3.5 Å for In", "hse06_gap_eV": 3.3, "r2scan_rvv10_gap_without_spin_orbit_coupling_eV": 2.19, "spin_orbit_coupling_included": true, "bare_ionisation_energy_eV": 8.01, "bare_electron_affinity_eV": 4.71}, "film": {"formula": "AuSn", "space_group": "P6_3/mmc", "lattice_lengths_A": [4.334, 4.334, 5.586], "face": "(10-10)", "cells_in_the_ending": 1, "outer_planes_before_relaxing": "Sn, Au₂ at 1.3 Å, Sn at 2.5 Å", "on_the_relaxed_bare_face": "each element's outermost atom lies at a depth of 0.0 Å for Sn and 1.1 Å for Au", "note": "The lattice lengths are the unstrained crystal's, and the bare levels the strained film's.", "bare_work_function_eV": 4.37}, "fit": "3 cells of AuSn(10-10) on 8 of InGaO₃(0001), with [0001] along [01-10], in 76.4 Å² and 168 atoms; the film is strained by +3.0% and +2.2% in the plane and −3.3% along its normal", "values": {"electron_barrier_eV": -0.18, "hole_barrier_eV": 3.48, "work_of_separation_J_per_m2": 1.13, "shortest_distance_across_A": 2.07, "interface_dipole_eV": -0.16}, "standard_errors": {"electron_barrier_eV": 0.2, "hole_barrier_eV": 0.2, "interface_dipole_eV": 0.2}, "definitions": {"electron_barrier_eV": "The substrate's conduction edge less the Fermi level.", "hole_barrier_eV": "The Fermi level less the substrate's valence edge.", "work_of_separation_J_per_m2": "The energy to part the interface into two relaxed slabs, with the film still strained.", "shortest_distance_across_A": "The shortest distance between an atom of the substrate and one of the film.", "interface_dipole_eV": "How far joining raises the film's levels against the substrate's, from where a common vacuum level puts them.", "standard_errors": "Rough allowances for tied endings, a field in a slab, charge in r²SCAN's bands or a semimetal's gap on the k-mesh. They aren't statistical, and leave out the method's own error."}, "search": ["the learned potential PET-MAD, with D3's dispersion, relaxed 32 placings, and has a work of separation of 1.29 J/m² for this one", "InGaO₃(0001) is made neutral by a partly filled outer plane, and ends, before relaxing and in 2 cells of its face, in GaO, O₂ at 2.0 Å", "AuSn ends, before relaxing and in one cell of its face, in Sn, Au₂ at 1.3 Å, Sn at 2.5 Å"], "other_endings": [], "bonding": "shortest distance across 2.07 Å (Sn–O, the film's atom first); contacts within 1.17 times their covalent radii and 0.7 Å of both atoms' shortest: Sn–O 7.8 per nm² at 2.07–2.19 Å, Au–O 1.3 per nm² at 2.32 Å, Au–Ga 7.8 per nm² at 2.50–2.88 Å", "structure": {"cell_A": [[-4.982, -2.877, 0.0], [6.643, -11.506, 0.0], [0.0, 0.0, 46.08]], "symbols": "Ga O O O In In O O Ga O Ga O O O In In O O Ga O Ga O O O In In O O O Ga Ga O O O In In O O Ga O Ga O O O In In O O Ga O Ga O O O In In O O O Ga Ga O O O In In O O Ga O Ga O O O In In O O Ga O Ga O O O In In O O O Ga Ga O O O In In O O Ga O Ga O O O In In O O Ga O Ga O O O In In O O O Ga Sn Au Au Sn Sn Au Au Sn Sn Au Au Sn Sn Au Au Sn Sn Au Au Sn Sn Au Au Sn Sn Au Au Sn Sn Au Au Sn Sn Au Au Sn Sn Au Au Sn Sn Au Au Sn Sn Au Au Sn", "substrate_atoms": 120, "positions_from_the_learned_potential_A": [[2.03, -10.34, 7.46], [1.26, -8.86, 6.76], [3.28, -7.69, 9.32], [1.7, -10.52, 9.24], [4.94, -8.65, 10.28], [1.69, -8.61, 10.43], [1.65, -6.72, 11.44], [0.01, -9.58, 11.37], [1.66, -6.71, 13.36], [4.98, -8.63, 13.36], [-0.0, -9.59, 13.36], [1.66, -8.63, 13.36], [1.66, -6.71, 15.31], [-0.0, -9.59, 15.31], [4.98, -8.63, 16.37], [1.66, -8.63, 16.37], [3.32, -7.67, 17.42], [1.66, -10.55, 17.42], [3.32, -7.67, 19.37], [4.98, -8.63, 19.37], [1.66, -10.55, 19.37], [1.66, -8.63, 19.37], [3.35, -7.67, 21.41], [1.65, -10.55, 21.39], [0.01, -11.5, 22.45], [1.66, -8.61, 22.36], [1.6, -6.69, 23.53], [0.01, -9.54, 23.53], [0.07, -11.47, 25.51], [-0.08, -9.51, 25.43], [0.37, -7.46, 7.46], [-0.4, -5.99, 6.76], [1.62, -4.82, 9.32], [0.04, -7.65, 9.24], [3.28, -5.78, 10.28], [0.03, -5.73, 10.43], [-0.01, -3.84, 11.44], [-1.65, -6.7, 11.37], [-0.0, -3.84, 13.36], [3.32, -5.75, 13.36], [-1.66, -6.71, 13.36], [-0.0, -5.75, 13.36], [-0.0, -3.84, 15.31], [-1.66, -6.71, 15.31], [3.32, -5.75, 16.37], [-0.0, -5.75, 16.37], [1.66, -4.79, 17.42], [-0.0, -7.67, 17.42], [1.66, -4.79, 19.37], [3.32, -5.75, 19.37], [-0.0, -7.67, 19.37], [-0.0, -5.75, 19.37], [1.72, -4.84, 21.32], [0.01, -7.69, 21.35], [-1.66, -8.62, 22.41], [-0.01, -5.72, 22.25], [-0.02, -3.85, 23.27], [-1.64, -6.66, 23.36], [-1.69, -8.37, 25.48], [-1.67, -6.48, 25.23], [-1.29, -4.58, 7.46], [-2.06, -3.11, 6.76], [-0.04, -1.94, 9.32], [-1.62, -4.77, 9.24], [1.62, -2.9, 10.28], [-1.63, -2.86, 10.43], [4.97, -12.47, 11.44], [-3.31, -3.83, 11.37], [-1.66, -0.96, 13.36], [1.66, -2.88, 13.36], [-3.32, -3.84, 13.36], [-1.66, -2.88, 13.36], [-1.66, -0.96, 15.31], [-3.32, -3.84, 15.31], [1.66, -2.88, 16.37], [-1.66, -2.88, 16.37], [-0.0, -1.92, 17.42], [-1.66, -4.79, 17.42], [-0.0, -1.92, 19.37], [1.66, -2.88, 19.37], [-1.66, -4.79, 19.37], [-1.66, -2.88, 19.37], [-0.01, -1.84, 21.31], [-1.72, -4.83, 21.28], [1.62, -2.9, 22.3], [-1.64, -2.9, 22.26], [-1.68, -1.02, 23.53], [-3.27, -3.84, 23.36], [1.58, -2.94, 25.5], [-3.13, -3.97, 25.23], [-2.95, -1.71, 7.46], [2.93, -11.74, 6.76], [4.94, -10.57, 9.32], [3.36, -13.4, 9.24], [6.6, -11.53, 10.28], [3.35, -11.49, 10.43], [3.31, -9.59, 11.44], [1.67, -12.46, 11.37], [3.32, -9.59, 13.36], [0.0, 0.0, 13.36], [1.66, -12.46, 13.36], [3.32, -11.51, 13.36], [3.32, -9.59, 15.31], [1.66, -12.46, 15.31], [0.0, 0.0, 16.37], [3.32, -11.51, 16.37], [4.98, -10.55, 17.42], [3.32, -13.42, 17.42], [4.98, -10.55, 19.37], [0.0, 0.0, 19.37], [3.32, -13.42, 19.37], [3.32, -11.51, 19.37], [4.99, -10.53, 21.4], [3.31, -13.4, 21.35], [-4.98, -2.88, 22.41], [3.34, -11.52, 22.36], [3.28, -9.61, 23.53], [1.71, -12.47, 23.53], [-4.77, -3.04, 25.48], [1.69, -12.57, 25.43], [-2.54, -5.37, 39.32], [-0.18, -6.56, 38.27], [2.3, -5.14, 38.27], [2.17, -7.77, 37.27], [-1.43, -7.29, 35.8], [-1.29, -4.65, 34.74], [1.2, -3.21, 34.74], [1.06, -5.85, 33.59], [-2.54, -5.37, 32.27], [-0.17, -6.5, 31.11], [2.35, -5.13, 31.14], [2.05, -7.79, 29.94], [-1.39, -7.07, 28.68], [-0.7, -4.22, 25.87], [1.14, -3.27, 27.72], [1.33, -6.23, 25.6], [-0.33, -9.2, 39.32], [2.04, -10.4, 38.27], [4.51, -8.97, 38.27], [4.38, -11.6, 37.27], [0.78, -11.12, 35.8], [0.92, -8.48, 34.74], [3.41, -7.04, 34.74], [3.27, -9.68, 33.59], [-0.33, -9.2, 32.27], [2.09, -10.36, 31.22], [4.57, -8.94, 31.04], [4.29, -11.68, 29.92], [1.14, -10.88, 28.7], [1.35, -8.4, 27.18], [3.72, -6.87, 28.07], [3.26, -9.62, 25.65], [1.89, -13.04, 39.32], [-2.39, -2.73, 38.27], [0.08, -1.3, 38.27], [-0.04, -3.93, 37.27], [-3.65, -3.45, 35.8], [3.14, -12.32, 34.74], [5.63, -10.88, 34.74], [-1.15, -2.01, 33.59], [1.89, -13.04, 32.27], [-2.35, -2.74, 31.1], [0.11, -1.26, 31.15], [0.02, -3.89, 29.98], [-3.48, -3.55, 28.69], [3.37, -11.88, 27.17], [5.94, -10.67, 28.08], [-1.41, -1.48, 25.59]], "relaxed_positions_A": [[2.03, -10.34, 7.46], [1.26, -8.86, 6.76], [3.28, -7.69, 9.32], [1.7, -10.52, 9.24], [4.94, -8.65, 10.28], [1.69, -8.61, 10.43], [1.65, -6.72, 11.44], [0.01, -9.58, 11.37], [1.66, -6.71, 13.36], [4.98, -8.63, 13.36], [0.0, -9.59, 13.36], [1.66, -8.63, 13.36], [1.66, -6.71, 15.31], [0.0, -9.59, 15.31], [4.98, -8.63, 16.37], [1.66, -8.63, 16.37], [3.32, -7.67, 17.42], [1.66, -10.55, 17.42], [3.32, -7.67, 19.37], [4.98, -8.63, 19.37], [1.66, -10.55, 19.37], [1.66, -8.63, 19.37], [3.34, -7.68, 21.39], [1.65, -10.55, 21.37], [0.0, -11.51, 22.47], [1.66, -8.61, 22.38], [1.6, -6.7, 23.53], [0.01, -9.55, 23.52], [0.05, -11.48, 25.49], [-0.09, -9.52, 25.44], [0.37, -7.46, 7.46], [-0.4, -5.99, 6.76], [1.62, -4.82, 9.32], [0.04, -7.65, 9.24], [3.28, -5.78, 10.28], [0.03, -5.73, 10.43], [-0.01, -3.84, 11.44], [-1.65, -6.7, 11.37], [0.0, -3.84, 13.36], [3.32, -5.75, 13.36], [-1.66, -6.71, 13.36], [0.0, -5.75, 13.36], [0.0, -3.84, 15.31], [-1.66, -6.71, 15.31], [3.32, -5.75, 16.37], [0.0, -5.75, 16.37], [1.66, -4.79, 17.42], [0.0, -7.67, 17.42], [1.66, -4.79, 19.37], [3.32, -5.75, 19.37], [0.0, -7.67, 19.37], [0.0, -5.75, 19.37], [1.71, -4.85, 21.3], [0.01, -7.69, 21.34], [-1.67, -8.63, 22.43], [-0.01, -5.72, 22.28], [-0.02, -3.85, 23.25], [-1.64, -6.66, 23.35], [-1.68, -8.36, 25.44], [-1.7, -6.47, 25.23], [-1.29, -4.58, 7.46], [-2.06, -3.11, 6.76], [-0.04, -1.94, 9.32], [-1.62, -4.77, 9.24], [1.62, -2.9, 10.28], [-1.63, -2.86, 10.43], [4.97, -12.47, 11.44], [-3.31, -3.83, 11.37], [-1.66, -0.96, 13.36], [1.66, -2.88, 13.36], [-3.32, -3.84, 13.36], [-1.66, -2.88, 13.36], [-1.66, -0.96, 15.31], [-3.32, -3.84, 15.31], [1.66, -2.88, 16.37], [-1.66, -2.88, 16.37], [0.0, -1.92, 17.42], [-1.66, -4.79, 17.42], [0.0, -1.92, 19.37], [1.66, -2.88, 19.37], [-1.66, -4.79, 19.37], [-1.66, -2.88, 19.37], [-0.02, -1.85, 21.3], [-1.72, -4.83, 21.27], [1.62, -2.9, 22.31], [-1.64, -2.9, 22.27], [-1.68, -1.02, 23.53], [-3.27, -3.85, 23.35], [1.54, -2.95, 25.44], [-3.14, -4.0, 25.23], [-2.95, -1.71, 7.46], [2.93, -11.74, 6.76], [4.94, -10.57, 9.32], [3.36, -13.4, 9.24], [6.6, -11.53, 10.28], [3.35, -11.49, 10.43], [3.31, -9.59, 11.44], [1.67, -12.46, 11.37], [3.32, -9.59, 13.36], [0.0, 0.0, 13.36], [1.66, -12.46, 13.36], [3.32, -11.51, 13.36], [3.32, -9.59, 15.31], [1.66, -12.46, 15.31], [0.0, 0.0, 16.37], [3.32, -11.51, 16.37], [4.98, -10.55, 17.42], [3.32, -13.42, 17.42], [4.98, -10.55, 19.37], [0.0, 0.0, 19.37], [3.32, -13.42, 19.37], [3.32, -11.51, 19.37], [4.99, -10.53, 21.39], [3.31, -13.41, 21.34], [-4.98, -2.89, 22.42], [3.33, -11.52, 22.38], [3.27, -9.62, 23.53], [1.7, -12.48, 23.52], [-4.76, -3.04, 25.44], [1.68, -12.59, 25.43], [-2.48, -5.32, 39.34], [-0.12, -6.51, 38.29], [2.35, -5.08, 38.29], [2.23, -7.72, 37.29], [-1.37, -7.24, 35.82], [-1.23, -4.6, 34.76], [1.26, -3.16, 34.76], [1.12, -5.8, 33.61], [-2.48, -5.32, 32.29], [-0.1, -6.47, 31.15], [2.4, -5.09, 31.1], [2.07, -7.78, 29.9], [-1.35, -6.96, 28.7], [-0.75, -4.26, 25.92], [1.12, -3.24, 27.71], [1.35, -6.23, 25.65], [-0.27, -9.15, 39.34], [2.09, -10.35, 38.29], [4.57, -8.92, 38.29], [4.44, -11.55, 37.29], [0.84, -11.07, 35.82], [0.98, -8.43, 34.76], [3.47, -6.99, 34.76], [3.33, -9.63, 33.61], [-0.27, -9.15, 32.29], [2.11, -10.34, 31.24], [4.57, -8.92, 31.08], [4.3, -11.65, 29.89], [1.03, -10.94, 28.77], [1.31, -8.44, 27.21], [3.72, -6.76, 28.05], [3.25, -9.63, 25.7], [1.95, -12.99, 39.34], [-2.34, -2.68, 38.29], [0.14, -1.25, 38.29], [0.01, -3.88, 37.29], [-3.59, -3.4, 35.82], [3.19, -12.27, 34.76], [5.68, -10.83, 34.76], [-1.1, -1.96, 33.61], [1.95, -12.99, 32.29], [-2.29, -2.68, 31.15], [0.16, -1.2, 31.1], [0.01, -3.88, 29.96], [-3.36, -3.51, 28.7], [3.32, -11.91, 27.21], [6.01, -10.7, 28.05], [-1.4, -1.48, 25.64]], "largest_force_eV_per_A": 0.026}, "notes_on_the_results": {"warnings": ["InGaO₃'s bare levels, and so the dipole, are those of its partly filled plane, and may be far from a real surface's. So may the line-up, where the crystals hardly bond.", "The Fermi level has reached r²SCAN's own conduction band, whose carriers hold it back, so the barriers are less sure. The edges are read just behind the relaxed atoms.", "A negative barrier's size isn't reliable, since the edges were corrected after the charge had settled, and the k-mesh misses the band's extremum. It means that there is little or no barrier, and that the other is about the gap.", "The joined cell has rearranged, moving an atom of Au in AuSn by 1.7 Å, and another search could end elsewhere.", "The crystals have begun to react or mix, and the values include that. These atoms have lost at least half of their shortest bonds to their own crystal, and are bonded to the other: 1 Au of AuSn (from Sn to Ga)."]}, "run_times": ["structure search with the learned potential PET-MAD and D3 (168 atoms): 476 s on 16 vCPUs (AMD EPYC).", "r²SCAN+rVV10 potentials and edges of a bulk crystal in our DFT code (10 atoms): 6 s on 16 vCPUs (AMD EPYC).", "HSE06 band edges of a bulk crystal in our DFT code (10 atoms): 8 s on 16 vCPUs (AMD EPYC).", "r²SCAN+rVV10 relaxation of a slab in our DFT code, 3 runs (48 to 168 atoms): 56 to 687 s each on 16 vCPUs (Intel Xeon).", "r²SCAN+rVV10 single point of a slab in our DFT code (168 atoms): 480 s on 60 vCPUs (Intel Xeon).", "r²SCAN+rVV10 single point of a slab in our DFT code, 2 runs (48 to 120 atoms): 92 to 272 s each on 16 vCPUs (Intel Xeon)."]}